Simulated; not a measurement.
{"material": "Pnma BaCu₂Se₂(001) on P4mm PbTiO₃(100)", "family": "junctions of semiconductors and insulators", "design": {"substrate": "PbTiO3", "film": "BaCu2Se2", "fit": 1}, "method": "One abrupt interface between two stoichiometric slabs in vacuum, at 0 K, with the film strained to the substrate. Each crystal was relaxed beforehand in r²SCAN+rVV10 in VASP. The learned potential PET-MAD ranked its faces and endings, and with D3 chose the arrangement, and but for a ferromagnet set the film's thinning and inner displacements and each slab's far face, which DFT holds as they are. r²SCAN+rVV10 in our DFT code (PAW, 480 eV, dipole correction) relaxed up to 6 Å on each side of the interface, and the same atoms of each slab alone, for up to three pairs of endings. The values are those of the pair with the highest work of separation less what its two cuts cost in the potential. Band edges are those of the unstrained bulk crystals in HSE06, plus any spin–orbit shift from r²SCAN in VASP, lined up by the atoms' potentials in each slab's middle, and followed to the interface along any field there.", "check_against_measurements": {"summary": "The valence offsets were compared with published measurements on 103 pairs, whatever face was measured, and the conduction offsets on 40, many of them derived from measured gaps. They were 0.91 and 0.93 eV off (root mean square). Half of the valence offsets were within 0.38 eV, but 19 missed by over 1 eV, and the worst by 3.9 eV. Sorted afterwards, those with a face that is said to be made neutral by a partly filled plane, or with a warning of a field, did no better than predicting no change, and those with a gap of over 6 eV were about 1.2 eV off. The work and the dipole are unchecked. About a fifth of the library was added after this comparison: most of its magnets, ordered alloys and semimetals, every crystal of over 24 atoms, and those with Pr, Nd or a noble gas.", "properties": {"valence offset": {"bar": "missed, with a mean error in a change of 0.92 eV, against a bar of 0.35 and 1.76 for predicting no change", "least_change_taken_as_resolved": "0.95 eV"}, "conduction offset": {"bar": "missed, with a mean error in a change of 0.70 eV, against a bar of 0.35 and 1.42 for predicting no change", "least_change_taken_as_resolved": "0.95 eV"}}}, "known_limit": "Where a line on other endings gives only their values, their warnings weren't printed. Such an ending may have a field, charge in its bands, next to no gap or rearranged atoms, as about half of those in a test of junctions did.", "warnings": ["Nothing tests whether the two crystals would react, or whether this interface could be grown. Other faces, endings or oxygen contents can give very different values."], "caution": "Some of these results are doubtful; see the notes after them.", "substrate": {"formula": "PbTiO3", "space_group": "P4mm", "lattice_lengths_A": [3.895, 3.895, 4.133], "face": "(100)", "cells_in_the_ending": 1, "outer_planes_before_relaxing": "TiO₂, PbO at 1.9 Å", "hse06_gap_eV": 2.86, "spin_orbit_coupling_included": true, "bare_ionisation_energy_eV": 6.12, "bare_electron_affinity_eV": 3.27}, "film": {"formula": "BaCu2Se2", "space_group": "Pnma", "lattice_lengths_A": [9.511, 4.175, 10.752], "face": "(001)", "cells_in_the_ending": 1, "outer_planes_before_relaxing": "BaSe, BaSe at 1.7 Å, Cu at 2.4 Å", "hse06_gap_eV": 1.69, "spin_orbit_coupling_included": true, "bare_ionisation_energy_eV": 3.17, "bare_electron_affinity_eV": 1.48}, "fit": "2 cells of BaCu₂Se₂(001) on 5 of PbTiO₃(100), with [010] along [001], in 80.5 Å² and 225 atoms; the film is strained by +2.4% and −1.0% in the plane and −0.3% along its normal", "values": {"valence_offset_eV": 2.33, "conduction_offset_eV": 1.16, "work_of_separation_J_per_m2": 0.93, "shortest_distance_across_A": 2.52, "interface_dipole_eV": -0.62, "alignment": "staggered (type II), with the lower conduction edge in PbTiO₃ and the higher valence edge in BaCu₂Se₂"}, "standard_errors": {"valence_offset_eV": 0.2, "conduction_offset_eV": 0.2}, "definitions": {"valence_offset_eV": "The film's valence edge less the substrate's.", "conduction_offset_eV": "The film's conduction edge less the substrate's.", "work_of_separation_J_per_m2": "The energy to part the interface into two relaxed slabs, with the film still strained.", "shortest_distance_across_A": "The shortest distance between an atom of the substrate and one of the film.", "interface_dipole_eV": "How far joining raises the film's levels against the substrate's, from where a common vacuum level puts them.", "standard_errors": "Rough allowances for tied endings, a field in a slab or charge in r²SCAN's bands. They aren't statistical, and leave out the method's own error."}, "search": ["the learned potential PET-MAD, with D3's dispersion, relaxed 96 placings of 6 pairs of endings, and has a work of separation of 0.97 J/m² for this one", "PbTiO₃ ends, before relaxing and in one cell of its face, in TiO₂, PbO at 1.9 Å", "BaCu₂Se₂ ends, before relaxing and in one cell of its face, in BaSe, BaSe at 1.7 Å, Cu at 2.4 Å"], "other_endings": ["in the same DFT with BaCu₂Se₂ ending in Cu, CuSe at 0.8 Å, CuSe at 1.6 Å, Cu at 2.4 Å, which ranks 0.16 J/m² behind: valence offset +1.54 eV, conduction offset +0.37 eV, dipole +0.90 eV and work of separation 0.77 J/m²", "in the same DFT with BaCu₂Se₂ ending in CuSe, Cu at 0.8 Å, BaSe at 1.4 Å, which ranks 0.20 J/m² behind: valence offset +2.02 eV, conduction offset +0.85 eV, dipole +0.90 eV and work of separation 0.75 J/m²"], "bonding": "shortest distance across 2.52 Å (Se–Ti, the film's atom first); contacts within 1.17 times their covalent radii and 0.7 Å of both atoms' shortest: Se–Ti 2.5 per nm² at 2.52–2.70 Å, Ba–O 9.9 per nm² at 2.70–3.24 Å, Ba–Ti 2.5 per nm² at 3.38–4.19 Å", "structure": {"cell_A": [[0.0, 4.133, 0.0], [-19.477, 0.0, 0.0], [0.0, 0.0, 60.48]], "symbols": "Pb O Ti O O Pb O Ti O O Pb O Ti O O Pb O Ti O O Pb O Ti O O Pb O Ti O O Pb O Ti O O Pb O Ti O O Pb O Ti O O Pb O Ti O O Pb O Ti O O Pb O Ti O O Pb O Ti O O Pb O Ti O O Pb O Ti O O Pb O Ti O O Pb O Ti O O Pb O Ti O O Pb O Ti O O Pb O Ti O O Pb O Ti O O Pb O Ti O O Pb O Ti O O Pb O Ti O O Pb O Ti O O Cu Cu Se Se Cu Cu Se Ba Ba Se Cu Cu Se Se Cu Cu Se Ba Ba Se Cu Cu Se Se Cu Cu Se Ba Ba Se Cu Cu Se Se Cu Cu Se Ba Ba Se Cu Cu Se Se Cu Cu Se Ba Ba Se Cu Cu Se Se Cu Cu Se Ba Ba Se Cu Cu Se Se Cu Cu Se Ba Ba Se Cu Cu Se Se Cu Cu Se Ba Ba Se Cu Cu Se Se Cu Cu Se Ba Ba Se Cu Cu Se Se Cu Cu Se Ba Ba Se", "substrate_atoms": 125, "positions_from_the_learned_potential_A": [[-15.57, 3.96, 7.48], [-13.64, 2.58, 7.47], [-13.63, 2.21, 9.32], [-13.64, 0.44, 9.33], [-15.58, 2.58, 9.35], [-15.57, 4.12, 11.34], [-13.64, 2.56, 11.32], [-13.63, 2.23, 13.25], [-13.63, 0.44, 13.25], [-15.58, 2.54, 13.25], [-15.58, 0.02, 15.2], [-13.63, 2.54, 15.2], [-13.63, 2.23, 17.15], [-13.63, 0.44, 17.15], [-15.58, 2.54, 17.15], [-15.58, 0.02, 19.1], [-13.63, 2.54, 19.1], [-13.64, 2.22, 20.98], [-13.65, 0.44, 21.01], [-15.59, 2.55, 20.97], [-15.56, 0.1, 22.9], [-13.81, 2.49, 22.92], [-13.65, 2.24, 24.75], [-13.54, 0.47, 24.94], [-15.45, 2.56, 25.12], [-11.68, 3.96, 7.48], [-9.74, 2.58, 7.47], [-9.73, 2.21, 9.32], [-9.74, 0.44, 9.33], [-11.69, 2.58, 9.35], [-11.68, 4.12, 11.34], [-9.74, 2.56, 11.32], [-9.74, 2.23, 13.25], [-9.74, 0.44, 13.25], [-11.69, 2.54, 13.25], [-11.69, 0.02, 15.2], [-9.74, 2.54, 15.2], [-9.74, 2.23, 17.15], [-9.74, 0.44, 17.15], [-11.69, 2.54, 17.15], [-11.69, 0.02, 19.1], [-9.74, 2.54, 19.1], [-9.76, 2.25, 21.01], [-9.69, 0.46, 21.06], [-11.68, 2.51, 21.06], [-11.72, 0.18, 23.06], [-9.54, 2.53, 22.96], [-9.87, 2.25, 24.82], [-9.77, 0.46, 24.8], [-11.7, 2.48, 24.47], [-7.78, 3.96, 7.48], [-5.85, 2.58, 7.47], [-5.84, 2.21, 9.32], [-5.85, 0.44, 9.33], [-7.79, 2.58, 9.35], [-7.78, 4.12, 11.34], [-5.85, 2.56, 11.32], [-5.84, 2.23, 13.25], [-5.84, 0.44, 13.25], [-7.79, 2.54, 13.25], [-7.79, 0.02, 15.2], [-5.84, 2.54, 15.2], [-5.84, 2.23, 17.15], [-5.84, 0.44, 17.15], [-7.79, 2.54, 17.15], [-7.79, 0.02, 19.1], [-5.84, 2.54, 19.1], [-5.86, 2.24, 21.02], [-5.83, 0.46, 21.08], [-7.76, 2.57, 20.99], [-7.89, 0.11, 22.92], [-6.0, 2.48, 23.09], [-6.01, 2.22, 24.91], [-5.99, 0.47, 25.18], [-7.9, 2.48, 25.37], [-3.89, 3.96, 7.48], [-1.95, 2.58, 7.47], [-1.94, 2.21, 9.32], [-1.95, 0.44, 9.33], [-3.9, 2.58, 9.35], [-3.89, 4.12, 11.34], [-1.95, 2.56, 11.32], [-1.95, 2.23, 13.25], [-1.95, 0.44, 13.25], [-3.9, 2.54, 13.25], [-3.9, 0.02, 15.2], [-1.95, 2.54, 15.2], [-1.95, 2.23, 17.15], [-1.95, 0.44, 17.15], [-3.9, 2.54, 17.15], [-3.9, 0.02, 19.1], [-1.95, 2.54, 19.1], [-1.92, 2.25, 21.08], [-1.97, 0.48, 21.14], [-3.91, 2.57, 21.16], [-3.91, 0.01, 23.04], [-1.9, 2.58, 23.1], [-2.19, 2.23, 25.03], [-1.9, 0.47, 24.94], [-4.01, 2.45, 25.0], [-19.47, 3.96, 7.48], [-17.53, 2.58, 7.47], [-17.53, 2.21, 9.32], [-17.54, 0.44, 9.33], [-0.0, 2.58, 9.35], [-19.47, 4.12, 11.34], [-17.53, 2.56, 11.32], [-17.53, 2.23, 13.25], [-17.53, 0.44, 13.25], [0.0, 2.54, 13.25], [0.0, 0.02, 15.2], [-17.53, 2.54, 15.2], [-17.53, 2.23, 17.15], [-17.53, 0.44, 17.15], [0.0, 2.54, 17.15], [0.0, 0.02, 19.1], [-17.53, 2.54, 19.1], [-17.54, 2.23, 20.99], [-17.52, 0.46, 21.03], [-0.01, 2.55, 21.08], [-0.07, 0.02, 23.22], [-17.41, 2.53, 22.95], [-17.3, 2.26, 24.75], [-17.33, 0.47, 24.93], [-19.1, 2.54, 25.23], [-11.55, 0.35, 52.74], [-14.79, 2.41, 52.04], [-12.75, 2.41, 53.01], [-9.28, 0.35, 51.85], [-6.92, 0.36, 51.29], [-10.41, 2.41, 51.88], [-6.39, 2.43, 50.2], [-13.23, 0.35, 50.05], [-8.7, 0.36, 48.59], [-11.25, 2.42, 48.46], [-15.41, 2.42, 47.86], [-11.85, 0.36, 47.14], [-14.38, 0.35, 47.08], [-7.76, 2.44, 46.28], [-10.29, 2.44, 46.22], [-6.73, 0.37, 45.5], [-10.87, 0.35, 44.86], [-13.58, 2.42, 44.76], [-8.71, 2.41, 43.23], [-15.74, 0.36, 43.14], [-11.59, 0.37, 42.5], [-15.15, 2.44, 41.78], [-12.62, 2.44, 41.72], [-9.51, 0.35, 40.91], [-6.98, 0.35, 40.86], [-10.54, 2.43, 40.14], [-6.39, 2.44, 39.5], [-13.43, 0.37, 39.4], [-8.56, 0.38, 37.88], [-11.26, 2.44, 37.78], [-15.41, 2.42, 37.14], [-11.85, 0.36, 36.42], [-14.38, 0.35, 36.36], [-7.76, 2.44, 35.56], [-10.29, 2.44, 35.5], [-6.73, 0.37, 34.78], [-10.87, 0.35, 34.14], [-13.58, 2.42, 34.05], [-8.71, 2.41, 32.55], [-15.71, 0.35, 32.41], [-11.62, 0.36, 31.73], [-15.2, 2.41, 30.99], [-12.67, 2.42, 30.94], [-9.47, 0.33, 30.3], [-7.02, 0.36, 30.22], [-10.45, 2.39, 29.53], [-6.4, 2.42, 28.85], [-13.32, 0.35, 28.45], [-8.36, 0.34, 27.17], [-11.03, 2.45, 27.25], [-1.81, 0.35, 52.74], [-5.05, 2.41, 52.04], [-3.01, 2.41, 53.01], [-19.02, 0.35, 51.85], [-16.66, 0.36, 51.29], [-0.67, 2.41, 51.88], [-16.13, 2.43, 50.2], [-3.49, 0.35, 50.05], [-18.43, 0.36, 48.59], [-1.51, 2.42, 48.46], [-5.67, 2.42, 47.86], [-2.11, 0.36, 47.14], [-4.64, 0.35, 47.08], [-17.49, 2.44, 46.28], [-0.55, 2.44, 46.22], [-16.47, 0.37, 45.5], [-1.13, 0.35, 44.86], [-3.84, 2.42, 44.76], [-18.45, 2.41, 43.23], [-6.0, 0.36, 43.14], [-1.86, 0.37, 42.5], [-5.42, 2.44, 41.78], [-2.89, 2.44, 41.72], [-19.25, 0.35, 40.91], [-16.72, 0.35, 40.86], [-0.8, 2.43, 40.14], [-16.13, 2.44, 39.5], [-3.69, 0.37, 39.4], [-18.3, 0.38, 37.88], [-1.53, 2.44, 37.78], [-5.67, 2.42, 37.14], [-2.11, 0.36, 36.42], [-4.64, 0.35, 36.36], [-17.49, 2.44, 35.56], [-0.55, 2.44, 35.5], [-16.47, 0.37, 34.78], [-1.13, 0.35, 34.14], [-3.84, 2.42, 34.05], [-18.33, 2.42, 32.51], [-5.99, 0.36, 32.47], [-1.81, 0.36, 31.73], [-5.51, 2.42, 31.15], [-2.98, 2.43, 31.09], [-19.19, 0.34, 30.26], [-16.65, 0.34, 29.92], [-0.88, 2.41, 29.75], [-16.1, 2.41, 28.71], [-3.9, 0.38, 28.77], [-18.98, 0.38, 27.05], [-1.9, 2.47, 27.52]], "relaxed_positions_A": [[-15.57, 3.96, 7.48], [-13.64, 2.58, 7.47], [-13.63, 2.21, 9.32], [-13.64, 0.44, 9.33], [-15.58, 2.58, 9.35], [-15.57, 4.12, 11.34], [-13.64, 2.56, 11.32], [-13.63, 2.23, 13.25], [-13.63, 0.44, 13.25], [-15.58, 2.54, 13.25], [-15.58, 0.02, 15.2], [-13.63, 2.54, 15.2], [-13.63, 2.23, 17.15], [-13.63, 0.44, 17.15], [-15.58, 2.54, 17.15], [-15.58, 0.02, 19.1], [-13.63, 2.54, 19.1], [-13.65, 2.22, 20.99], [-13.65, 0.44, 21.01], [-15.59, 2.54, 20.97], [-15.55, 0.09, 23.0], [-13.79, 2.49, 22.93], [-13.63, 2.24, 24.76], [-13.55, 0.47, 24.94], [-15.47, 2.57, 25.02], [-11.68, 3.96, 7.48], [-9.74, 2.58, 7.47], [-9.73, 2.21, 9.32], [-9.74, 0.44, 9.33], [-11.69, 2.58, 9.35], [-11.68, 4.12, 11.34], [-9.74, 2.56, 11.32], [-9.74, 2.23, 13.25], [-9.74, 0.44, 13.25], [-11.69, 2.54, 13.25], [-11.69, 0.02, 15.2], [-9.74, 2.54, 15.2], [-9.74, 2.23, 17.15], [-9.74, 0.44, 17.15], [-11.69, 2.54, 17.15], [-11.69, 0.02, 19.1], [-9.74, 2.54, 19.1], [-9.75, 2.24, 21.02], [-9.69, 0.45, 21.05], [-11.67, 2.51, 21.06], [-11.7, 0.17, 23.03], [-9.53, 2.52, 22.95], [-9.87, 2.25, 24.83], [-9.76, 0.45, 24.79], [-11.7, 2.47, 24.45], [-7.78, 3.96, 7.48], [-5.85, 2.58, 7.47], [-5.84, 2.21, 9.32], [-5.85, 0.44, 9.33], [-7.79, 2.58, 9.35], [-7.78, 4.12, 11.34], [-5.85, 2.56, 11.32], [-5.84, 2.23, 13.25], [-5.84, 0.44, 13.25], [-7.79, 2.54, 13.25], [-7.79, 0.02, 15.2], [-5.84, 2.54, 15.2], [-5.84, 2.23, 17.15], [-5.84, 0.44, 17.15], [-7.79, 2.54, 17.15], [-7.79, 0.02, 19.1], [-5.84, 2.54, 19.1], [-5.86, 2.23, 21.03], [-5.84, 0.46, 21.08], [-7.76, 2.56, 20.99], [-7.88, 0.12, 22.96], [-6.01, 2.47, 23.1], [-6.0, 2.22, 24.92], [-5.99, 0.47, 25.17], [-7.9, 2.48, 25.35], [-3.89, 3.96, 7.48], [-1.95, 2.58, 7.47], [-1.94, 2.21, 9.32], [-1.95, 0.44, 9.33], [-3.9, 2.58, 9.35], [-3.89, 4.12, 11.34], [-1.95, 2.56, 11.32], [-1.95, 2.23, 13.25], [-1.95, 0.44, 13.25], [-3.9, 2.54, 13.25], [-3.9, 0.02, 15.2], [-1.95, 2.54, 15.2], [-1.95, 2.23, 17.15], [-1.95, 0.44, 17.15], [-3.9, 2.54, 17.15], [-3.9, 0.02, 19.1], [-1.95, 2.54, 19.1], [-1.93, 2.25, 21.09], [-1.96, 0.47, 21.12], [-3.91, 2.56, 21.15], [-3.9, 0.02, 23.1], [-1.88, 2.57, 23.09], [-2.14, 2.23, 25.03], [-1.89, 0.46, 24.92], [-3.98, 2.46, 24.98], [-19.47, 3.96, 7.48], [-17.53, 2.58, 7.47], [-17.53, 2.21, 9.32], [-17.54, 0.44, 9.33], [-0.0, 2.58, 9.35], [-19.47, 4.12, 11.34], [-17.53, 2.56, 11.32], [-17.53, 2.23, 13.25], [-17.53, 0.44, 13.25], [0.0, 2.54, 13.25], [0.0, 0.02, 15.2], [-17.53, 2.54, 15.2], [-17.53, 2.23, 17.15], [-17.53, 0.44, 17.15], [0.0, 2.54, 17.15], [0.0, 0.02, 19.1], [-17.53, 2.54, 19.1], [-17.53, 2.22, 20.99], [-17.53, 0.45, 21.02], [-0.01, 2.55, 21.06], [-0.07, 0.03, 23.18], [-17.44, 2.52, 22.96], [-17.35, 2.26, 24.76], [-17.35, 0.47, 24.93], [-19.16, 2.54, 25.21], [-11.55, 0.35, 52.75], [-14.79, 2.41, 52.04], [-12.75, 2.41, 53.02], [-9.28, 0.35, 51.86], [-6.93, 0.36, 51.3], [-10.41, 2.41, 51.89], [-6.39, 2.43, 50.21], [-13.23, 0.35, 50.06], [-8.7, 0.36, 48.59], [-11.25, 2.42, 48.47], [-15.41, 2.42, 47.87], [-11.85, 0.35, 47.15], [-14.38, 0.35, 47.09], [-7.76, 2.44, 46.28], [-10.29, 2.44, 46.22], [-6.73, 0.37, 45.51], [-10.87, 0.35, 44.87], [-13.58, 2.41, 44.77], [-8.71, 2.41, 43.24], [-15.74, 0.35, 43.14], [-11.6, 0.36, 42.51], [-15.16, 2.44, 41.79], [-12.63, 2.44, 41.73], [-9.51, 0.35, 40.92], [-6.98, 0.35, 40.86], [-10.54, 2.42, 40.15], [-6.39, 2.44, 39.51], [-13.43, 0.37, 39.41], [-8.56, 0.38, 37.88], [-11.27, 2.44, 37.78], [-15.41, 2.42, 37.15], [-11.85, 0.35, 36.43], [-14.38, 0.35, 36.37], [-7.76, 2.44, 35.56], [-10.29, 2.44, 35.5], [-6.73, 0.37, 34.79], [-10.87, 0.35, 34.15], [-13.58, 2.41, 34.05], [-8.71, 2.42, 32.56], [-15.72, 0.35, 32.41], [-11.61, 0.35, 31.7], [-15.27, 2.42, 30.96], [-12.7, 2.42, 30.95], [-9.46, 0.35, 30.28], [-6.99, 0.36, 30.24], [-10.52, 2.42, 29.56], [-6.4, 2.42, 28.82], [-13.37, 0.35, 28.49], [-8.39, 0.33, 27.19], [-11.05, 2.43, 27.25], [-1.81, 0.35, 52.75], [-5.05, 2.41, 52.04], [-3.01, 2.41, 53.02], [-19.02, 0.35, 51.86], [-16.66, 0.36, 51.3], [-0.67, 2.41, 51.89], [-16.13, 2.43, 50.21], [-3.49, 0.35, 50.06], [-18.44, 0.36, 48.59], [-1.51, 2.42, 48.47], [-5.67, 2.42, 47.87], [-2.11, 0.35, 47.15], [-4.64, 0.35, 47.09], [-17.5, 2.44, 46.28], [-0.55, 2.44, 46.22], [-16.47, 0.37, 45.51], [-1.13, 0.35, 44.87], [-3.84, 2.41, 44.77], [-18.45, 2.41, 43.24], [-6.01, 0.35, 43.14], [-1.86, 0.36, 42.51], [-5.42, 2.44, 41.79], [-2.89, 2.44, 41.73], [-19.25, 0.35, 40.92], [-16.72, 0.35, 40.86], [-0.8, 2.42, 40.15], [-16.13, 2.44, 39.51], [-3.69, 0.37, 39.41], [-18.3, 0.38, 37.88], [-1.53, 2.44, 37.78], [-5.67, 2.42, 37.15], [-2.11, 0.35, 36.43], [-4.64, 0.35, 36.37], [-17.5, 2.44, 35.56], [-0.55, 2.44, 35.5], [-16.47, 0.37, 34.79], [-1.13, 0.35, 34.15], [-3.84, 2.41, 34.05], [-18.36, 2.42, 32.53], [-5.98, 0.36, 32.48], [-1.82, 0.37, 31.72], [-5.56, 2.42, 31.13], [-3.0, 2.43, 31.1], [-19.19, 0.35, 30.25], [-16.62, 0.35, 29.94], [-0.91, 2.41, 29.77], [-16.12, 2.41, 28.64], [-3.89, 0.37, 28.79], [-18.96, 0.38, 27.09], [-1.88, 2.47, 27.53]], "largest_force_eV_per_A": 0.019}, "notes_on_the_results": {"warnings": ["The slab of BaCu₂Se₂ carries a field, by which its levels are put 0.61 eV higher at the interface than in its middle. The values are less sure for that.", "Alone, the slab of BaCu₂Se₂ has states deep in its gap, as a face that isn't fully reconstructed does. Its bare levels, the dipole and the work may therefore be far from a real surface's.", "In r²SCAN's narrower gaps the two crystals' bands overlap, so charge that passes between them may make the offsets too small."]}, "run_times": ["structure search with the learned potential PET-MAD and D3 (225 atoms): 625 s on 16 vCPUs (Intel Xeon).", "r²SCAN+rVV10 potentials and edges of a bulk crystal in our DFT code, 2 runs (5 to 20 atoms): 4 to 10 s each on 16 vCPUs (AMD EPYC).", "HSE06 band edges of a bulk crystal in our DFT code (5 atoms): 10 s on 16 vCPUs (AMD EPYC).", "HSE06 band edges of a bulk crystal in our DFT code (20 atoms): 23 s on 60 vCPUs (AMD EPYC).", "r²SCAN+rVV10 relaxation of a slab in our DFT code, 7 runs (100 to 225 atoms): 69 to 2,538 s each on 16 vCPUs (AMD EPYC, Intel Xeon).", "r²SCAN+rVV10 single point of a slab in our DFT code, 3 runs (225 atoms): 487 to 938 s each on 60 vCPUs (AMD EPYC).", "r²SCAN+rVV10 single point of a slab in our DFT code, 4 runs (100 to 125 atoms): 44 to 199 s each on 16 vCPUs (AMD EPYC)."]}